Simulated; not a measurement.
{"step": "N2H4* + F* → NH2NH* + HF*", "face": "W(110)", "method": "r²SCAN+rVV10 single points in two plane-wave PAW programs, our DFT code and VASP 6.6.1 (at 600 eV, mostly on its GW or hard potentials, with real-space projectors and from a rough start in RPBE), on a saddle and the minima on its two sides, as rev-vdW-DF2 made them from a learned potential's path. They share the slab of 64 atoms, the k-mesh and the smearing. Both values are without spin, so that they can be compared. rev-vdW-DF2 found no moment at the saddle, though r²SCAN may have a lower, magnetic state. The minima needn't be the lowest states of the reactants and products, and a star marks what is adsorbed. This tests the programs, and says nothing of the functional's own error.", "bonded": {"before": "N to 1 W (×2); F to 1 W", "top": "N to 1 W (×2)", "after": "N to 1 W; N to 2 W"}, "top_above_the_minimum_before_it_eV": {"our DFT code": 1.098, "VASP": 1.096, "difference": "0.002 eV, 0.2% of their mean size"}, "top_above_the_minimum_after_it_eV": {"our DFT code": 0.705, "VASP": 0.712, "difference": "0.007 eV, 1.0% of their mean size"}, "run_times": ["r²SCAN+rVV10 single point on a slab in our DFT code, with a search for lower electronic states, 3 runs (71 atoms): 125 to 443 s each on 16 vCPUs (AMD EPYC, Intel Xeon)."]}